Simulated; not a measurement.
{"formula": "CsScF4", "space_group": "Pmmn", "property": "effective masses", "method": {"name": "r²SCAN without spin–orbit coupling or phonons, as the bare bands' conductivity masses, averaged over each edge's carriers at 300 K", "program": "The DFT code and BoltzTraP2 26.3.1", "known_error": "We have no test on bands as narrow as its holes', whose masses depend strongly on the functional, and whose real carriers often hop as small polarons, while in our tests the electrons' masses of 12 semiconductors were 8% off HSE06's."}, "notes": ["A carrier's mass is the harmonic mean over directions.", "The distance to the next band is the least at one k-point, among the states within 0.1 eV of the edge.", "Values are capped at 50 mₑ. A heavier mass is only rough, and the interpolation's noise can make it far too light.", "The remaining notes are on the crystal's structure and ground state.", "The gap of a halide in r²SCAN is typically 25 to 35% too narrow, by our tests."], "values": {"electron_mass_mₑ": 2.4, "electron_masses_by_direction_mₑ": {"along b": 1.6, "along a": 1.6, "along c": "over 50"}, "electron_density_of_states_mass_mₑ": 4.6, "effective_density_of_conduction_states_at_300_K_per_cm3": 2.5e+20, "conduction_bottom_at": "Γ", "distance_to_the_next_conduction_band_eV": 0.37, "hole_mass_mₑ": 5.8, "hole_masses_by_direction_mₑ": {"along c": 2.4, "along b": 16, "along a": 30}, "hole_density_of_states_mass_mₑ": 10, "effective_density_of_valence_states_at_300_K_per_cm3": 8.3e+20, "valence_top_at": "Γ", "distance_to_the_next_valence_band_eV": 0.0}, "structure": {"origin_choice": 2, "cell": {"a": 7.953, "b": 7.978, "c": 6.738}, "sites": [["Cs", "2a", 0.25, 0.25, 0.4617], ["Cs", "2b", 0.25, 0.75, 0.4871], ["Sc", "4c", 0, 0, 0], ["F", "4e", 0.25, 0.5483, 0.0436], ["F", "4f", 0.0454, 0.25, 0.0374], ["F", "8g", 0.0316, 0.0188, 0.711]], "relaxed_in": "r²SCAN", "starting_structure": "a guess, made by putting other elements into another crystal's structure, and relaxing or resizing it with learned potentials"}, "ground_state": {"method": "r²SCAN", "program": "dft", "energy_above_hull_meV_per_atom": 0, "magnetic_order": "none"}, "notes_on_the_results": {"notes": ["Electrons, whose edge lies at Γ: 1.61 mₑ along b, 1.62 along a and over 270 along c, with a harmonic mean of 2.42. Their density-of-states mass, with all bands and valleys, is 4.62 mₑ. At the edge's own wavevector, the next band lies 0.51 eV higher. Among the states within 0.1 eV of the edge, that vertical distance falls to about 0.37 eV."]}, "run_times": {"this_property": ["r²SCAN single point with band energies, 5 runs (24 atoms, 24 k-points): from 19 s (bands at 35 k-points) to 56 s (bands at 320 k-points) on 16 vCPUs (Intel Xeon), summing to 3.3 min.", "r²SCAN single point with band energies (24 atoms, 24 k-points, bands at 1 k-point): 10 s on 4 vCPUs (Intel Xeon).", "BoltzTraP2, band interpolation and Boltzmann transport (24 atoms, 20 bands, 430 irreducible k-points): 6 s on 4 vCPUs (Intel Xeon).", "Together these used 54 vCPU-minutes."]}}